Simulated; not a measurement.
{"formula": "BeP2", "space_group": "P2_1/c", "property": "band gap", "method": {"name": "HSE06, without phonons or spin–orbit coupling, but for the values that name the coupling", "program": "dft", "known_error": "In our tests on 150 semiconductors to which it gave 1 to 4 eV, HSE06 missed the measured gap by 0.3 eV on average, and was up to about 1 eV too narrow in ionic ones."}, "notes": ["HSE06's band edges were sought on its k-mesh, at points where the ground state's bands lie at or near their edges, and where its own levels pointed to a narrower gap. So a place that symmetry doesn't fix is usually taken from those bands, and is only rough.", "Coordinates of k are in the reciprocal axes of the conventional cell."], "structure": {"cell": {"a": 8.202, "b": 6.884, "c": 7.078, "beta": 102.45}, "sites": [["Be", "4e", 0.0906, 0.2495, 0.3974], ["Be", "4e", 0.3876, 0.5944, 0.2224], ["P", "4e", 0.057, 0.7464, 0.8894], ["P", "4e", 0.2367, 0.5129, 0.4303], ["P", "4e", 0.24, 0.5105, 0.9386], ["P", "4e", 0.3889, 0.5808, 0.7213]], "relaxed_in": "r²SCAN", "starting_structure": "a guess, made by putting other elements into another crystal's structure, and relaxing or resizing it with learned potentials"}, "values": {"band_gap_eV": 1.72, "gap_type": "indirect", "valence_top_at": "near k = (0, 0.33, 0)", "conduction_bottom_at": "Γ", "least_direct_gap_eV": 1.76, "least_direct_gap_at": "Γ", "band_gap_with_spin_orbit_eV": 1.72}, "ground_state": {"method": "r²SCAN", "program": "dft", "energy_above_hull_meV_per_atom": 0, "band_gap_eV": 1.23, "magnetic_order": "none"}, "notes_on_the_results": {"notes": ["Spin–orbit coupling doesn't change the gap in r²SCAN on this structure, and so is taken not to change HSE06's."]}, "run_times": {"this_property": ["HSE06 single point with band energies (24 atoms, 40 k-points, bands at 2 k-points): 16 s on 32 vCPUs (AMD EPYC).", "r²SCAN+SOC single point with band energies (24 atoms, 24 k-points, with a search for the band edges over many further k-points): 14 s on 16 vCPUs (Intel Xeon).", "Together these used 12 vCPU-minutes.", "Of these, the runs added for a study of the band edges with spin–orbit coupling (methods run: r²SCAN+SOC) used 3.7 vCPU-minutes.", "A calculation may also rest on runs that weren't added for it."]}}